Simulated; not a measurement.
{"formula": "Ca5In2Ge", "space_group": "I4/mcm", "property": "orbital make-up of the electronic states", "method": {"name": "r²SCAN, with Löwdin's projections of the states", "program": "our DFT code", "known_error": "In our tests on 61 crystals, our DFT code and VASP agreed within 0.05 eV on a centre and 1 point on a share nine times in ten, but another choice of orbitals often changes a share by 10 to 60% of itself, and typically moves a centre by 0.1 eV, or by 0.3 for an early metal's d and 0.7 for a metal's p."}, "notes": ["Our DFT code projects the states on free atoms' orbitals, made orthogonal by Löwdin's method, and our own script averages over energy, so counts and shares are approximate.", "A shell's centre is the mean energy of the middle 80% of its filled states, over all its element's atoms, and its marks are the means around their 10% and 90% points. Its count includes its share of the bonds, so a formally empty shell has one too.", "Energies are from the Fermi level, and states are counted down to −17 eV. A shell may have gaps between its marks, so its centre is a mean and needn't be a level. Weight in a distant band can pull a mark far out, and the centre too.", "Densities of states are of both spins, and are converged to about 5%, except beside narrow peaks and in dips. Those at the Fermi level are averaged over about 0.1 eV, so beside a steep edge they take in its tail.", "The rest of the states lies in shells that aren't named, such as most elements' outer s, or in no orbital, as between the atoms. Most metals' empty p shells aren't projected on, so their neighbours' counts and shares take in part of that weight.", "The empty d shell of Ca is projected on for the shares, and not for the counts.", "The d shell of Ca is wide enough to take in part of the neighbours' states, so its weight at the Fermi level can be too high.", "These states are calculated without spin–orbit coupling, which would split In 5p."], "caution": "The crystal's structure or ground state is in some doubt; see the notes after the results.", "values": {"filled_shells": {"In 5s": {"electrons_per_atom": 1.5, "centre_eV": -5.34, "lower_mark_eV": -6.8, "upper_mark_eV": -2.4}, "In 5p": {"electrons_per_atom": 3.2, "centre_eV": -1.31, "lower_mark_eV": -3.7, "upper_mark_eV": -0.2}, "Ge 4s": {"electrons_per_atom": 1.8, "centre_eV": -7.68, "lower_mark_eV": -7.8, "upper_mark_eV": -6.0}, "Ge 4p": {"electrons_per_atom": 4.1, "centre_eV": -1.38, "lower_mark_eV": -2.5, "upper_mark_eV": -0.5}}, "states_at_the_fermi_level_per_eV_per_atom": 0.65, "mean_states_per_eV_per_atom_in_ranges_from_the_fermi_level": {"−1.5 to 0 eV": 0.69, "−0.3 to 0 eV": 0.75, "0 to 0.3 eV": 0.74, "0 to 1.5 eV": 0.56}, "shares_at_the_fermi_level_percent": {"Ca 3d": 43, "In 5p": 37, "Ge 4p": 8, "In 5s": 1, "the rest": 10}, "states_at_the_fermi_level_per_eV_per_atom_of_its_element": {"Ca 3d": 0.45, "In 5s": 0.027, "In 5p": 0.98, "Ge 4s": 0.013, "Ge 4p": 0.42}}, "structure": {"cell": {"a": 8.163, "c": 14.897}, "sites": [["Ca", "4c", 0, 0, 0], ["Ca", "16l", 0.176, 0.676, 0.1483], ["In", "8h", 0.3783, 0.8783, 0], ["Ge", "4a", 0, 0, 0.25]], "relaxed_in": "r²SCAN", "starting_structure": "a guess, made by putting other elements into a known structure and scaling its cell"}, "ground_state": {"method": "r²SCAN", "program": "our DFT code", "energy_above_hull_meV_per_atom": 116, "magnetic_order": "antiferromagnetic", "kind_of_order_is_decided_in_this_method": false}, "notes_on_the_results": {"notes": ["Within 1.5 eV of the Fermi level the density of states, per eV and atom and averaged over about 0.1 eV, is highest (1.03) at the upper end of that range. Within 1.5 eV of the Fermi level it is lowest (0.13) at +0.95 eV.", "The remaining notes are on the crystal's structure and ground state.", "The magnetic order is undecided, since the lowest states are too close to rank with confidence. Only some starts reach its moments, and DFT often gives such a metal moments that the real one lacks, so this one's may not be real."]}, "run_times": {"this_property": ["Our DFT code, r²SCAN single point with density of states, 2 runs (32 atoms, 75 k-points, 320-point k-mesh for the density of states, spin-polarised): 2.7 to 3.0 min each on 16 vCPUs (AMD EPYC).", "Of these, the runs added for the analysis of the shells (methods run: r²SCAN) used 43 vCPU-minutes.", "Of these, the runs added for the analysis of the Fermi level (methods run: r²SCAN) used 48 vCPU-minutes.", "A calculation may also rest on runs that weren't added for it."]}}